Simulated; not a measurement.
{"formula": "TaTcS4", "space_group": "Pm", "property": "effective masses", "method": {"name": "r²SCAN+rVV10 without spin–orbit coupling or phonons, as the bare bands' conductivity masses, averaged over each edge's carriers at 300 K", "program": "The DFT code and BoltzTraP2 26.3.1"}, "notes": ["The layers lie in the ab plane.", "A carrier's mass is the harmonic mean over directions.", "The distance to the next band is the least at one k-point, among the states within 0.1 eV of the edge.", "Spin–orbit coupling on its heavy atoms can change the masses markedly.", "Coordinates of k are in the reciprocal axes of the conventional cell."], "caution": "Some of these results are doubtful; see the notes after them.", "values": {"electron_mass_mₑ": 3.3, "electron_masses_by_direction_mₑ": {"along b": 1.6, "at 2° from a": 3.8, "at 2° from the normal to the ab plane": 37}, "electron_mass_within_layers_mₑ": 2.3, "electron_density_of_states_mass_mₑ": 8.7, "effective_density_of_conduction_states_at_300_K_per_cm3": 6.4e+20, "conduction_bottom_at": "zone-boundary point k = (0, 0.5, 0)", "distance_to_the_next_conduction_band_eV": 1.13, "hole_mass_mₑ": 0.94, "hole_masses_by_direction_mₑ": {"at 11° from a": 0.65, "along b": 0.93, "at 11° from the normal to the ab plane": 1.7}, "hole_mass_within_layers_mₑ": 0.77, "hole_density_of_states_mass_mₑ": 1.0, "effective_density_of_valence_states_at_300_K_per_cm3": 2.6e+19, "valence_top_at": "zone-boundary point k = (0, 0, 0.5)", "distance_to_the_next_valence_band_eV": 1.29}, "structure": {"cell": {"a": 5.545, "b": 3.21, "c": 6.467, "beta": 107.08}, "sites": [["Ta", "1a", 0, 0, 0], ["Tc", "1b", 0.5003, 0.5, 0.0002], ["S", "1a", 0.2526, 0, 0.7517], ["S", "1a", 0.4223, 0, 0.248], ["S", "1b", 0.7373, 0.5, 0.7457], ["S", "1b", 0.9119, 0.5, 0.2553]], "relaxed_in": "r²SCAN+rVV10", "starting_structure": "a guess, made by putting other elements into another crystal's structure, and relaxing or resizing it with learned potentials"}, "ground_state": {"method": "r²SCAN+rVV10", "program": "dft", "energy_above_hull_meV_per_atom": 0, "magnetic_order": "none"}, "notes_on_the_results": {"notes": ["HSE06 puts the conduction bottom near k = (0, 0.4, 0), so the electrons' masses may differ from these.", "The gap of these bands, 0.45 eV, is well under HSE06's with spin–orbit coupling, 0.93, so their edges may be other states than the real ones, or have other shapes.", "The remaining notes are on the crystal's structure and ground state.", "In r²SCAN+rVV10, a gap as narrow as this crystal's is often half the real one, or less."], "on_the_method": {"known_error": "We have no test on bands as narrow as its electrons', whose masses depend strongly on the functional, and whose real carriers often hop as small polarons."}}, "run_times": {"this_property": ["r²SCAN+rVV10 single point with band energies, 2 runs (6 atoms, 200 k-points): 13 s (bands at 1 k-point) and 19 s (bands at 140 k-points) on 4 vCPUs (Intel Xeon).", "r²SCAN+rVV10 single point with band energies, 4 runs (6 atoms, 200 k-points): from 5 s (bands at 263 k-points) to 14 s (bands at 295 k-points) on 16 vCPUs, summing to 40 s.", "BoltzTraP2, band interpolation and Boltzmann transport (6 atoms, 2 bands, 658 irreducible k-points): 11 s on 4 vCPUs (AMD EPYC).", "Together these used 14 vCPU-minutes."]}}